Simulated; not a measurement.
{"material": "Pm-3n Cr₃Si(100) on Pa-3 ZnSe₂(100)", "family": "metals on semiconductors and insulators", "design": {"substrate": "ZnSe2", "film": "Cr3Si", "fit": 1}, "method": "One abrupt interface between two stoichiometric slabs in vacuum, at 0 K, with the film strained to the substrate. Indices are on the axes of each space group's standard setting. Each crystal was relaxed beforehand in r²SCAN+rVV10 in VASP. The learned potential PET-MAD ranked its faces and endings, and with D3 chose the arrangement, and but for magnetic metals and some other magnets set the film's thinning and inner displacements and each slab's far face, which DFT holds as they are. r²SCAN+rVV10 in our DFT code (PAW, 480 eV, dipole correction) relaxed up to 6 Å on each side of the interface, and the same atoms of each slab alone, for up to three pairs of endings. The values are those of the pair with the highest work of separation less the cost of its two cuts, which is the potential's less what the bare slabs gain in DFT. Band edges are those of the unstrained bulk crystals in HSE06, plus any spin–orbit shift from r²SCAN in VASP, lined up by the atoms' potentials in each slab's middle, and followed to the interface along any field there.", "check_against_measurements": {"summary": "The barriers were compared with published measurements on 249 pairs, whatever face was measured and with a pair's two barriers related by its measured gap, and were 0.45 eV off for electrons and 0.53 for holes (root mean square), with the largest misses on wide gaps. Their differences between two substrates under one metal beat predicting none, though for electrons only narrowly without the gaps of over 5 eV, but those between two metals on one substrate didn't: they were 0.44 eV off against 0.38, though 70% of those measured at 0.2 eV or more had the right sign. The works were compared with those of 62 pairs, mostly from liquid drops on ceramics or glass and then raised by 28% (the median by which the solid metals' calculated surface energies exceed their liquids' measured surface tensions), and were 0.76 J/m² too high on average, most of all on nitrides, SiC and diamond, and their differences were worse than predicting none (1.04 against 0.54 J/m²). The dipole is unchecked. Where two metals' barriers were calculated to differ by 0.65 eV or more, the measured difference was typically a third of that, so a ranking of metals is the calculation's, and may not hold in real contacts. The 25 electron barriers that were calculated at 0.6 eV or less, with 1.5 eV or more for holes, were 0.5 eV too low on average. About a fifth of the library was added after this comparison: most of its magnets, ordered alloys and semimetals, every crystal of over 24 atoms, and those with Pr, Nd or a noble gas. Eleven electron barriers with those metals, seven of them Cr's, were then 0.77 eV off, or 0.43 without Cr on BN, which was 2.2 eV too low. Three more were stopped unfinished.", "properties": {"electron barrier": {"bar": "missed, with an error in a change of substrate of 0.63 eV, against a bar of 0.40 and 1.31 for predicting no change", "least_change_taken_as_resolved": "0.65 eV"}, "hole barrier": {"bar": "missed, with an error in a change of substrate of 0.80 eV, against a bar of 0.40 and 1.71 for predicting no change", "least_change_taken_as_resolved": "0.8 eV"}}, "failed": {"a barrier's change between two metals on one substrate": "an error of 0.44 eV, against a bar of 0.40 and 0.38 for predicting no change", "work of separation": "an error in a change of 1.04 J/m², against a bar of 0.45 and 0.54 for predicting no change"}}, "known_limit": "Against measurements of liquid metals on crystals with a gap, this method's works of separation did worse than predicting no change. They are those of ideal, clean faces, and can be many times the measured ones, above all on diamond, SiC and nitrides.", "warnings": ["Nothing tests how far the two crystals would react in time, or whether this interface could be grown. Other faces, endings or oxygen contents can give very different values."], "caution": "Some of these results are doubtful; see the notes after them.", "substrate": {"formula": "ZnSe2", "space_group": "Pa-3", "lattice_lengths_A": [6.28, 6.28, 6.28], "face": "(100)", "cells_in_the_ending": 1, "outer_planes_before_relaxing": "Se₂, Zn₂ at 0.7 Å, Se₂ at 1.4 Å", "on_the_relaxed_bare_face": "each element's outermost atom lies at a depth of 0.0 Å for Se and 1.0 Å for Zn", "hse06_gap_eV": 1.65, "r2scan_rvv10_gap_without_spin_orbit_coupling_eV": 1.12, "spin_orbit_coupling_included": true, "bare_ionisation_energy_eV": 5.35, "bare_electron_affinity_eV": 3.7}, "film": {"formula": "Cr3Si", "space_group": "Pm-3n", "lattice_lengths_A": [4.466, 4.466, 4.466], "face": "(100)", "cells_in_the_ending": 1, "outer_planes_before_relaxing": "Cr, Cr₂Si at 1.1 Å, Cr at 2.2 Å", "on_the_relaxed_bare_face": "each element's outermost atom lies at a depth of 0.0 Å for Cr and 0.9 Å for Si", "note": "The lattice lengths are the unstrained crystal's, and the bare levels the strained film's.", "bare_work_function_eV": 4.04}, "fit": "2 cells of Cr₃Si(100) on 1 of ZnSe₂(100), with [01-1] along [010], in 39.4 Å² and 96 atoms; the film is strained by −0.6% and −0.6% in the plane and +0.4% along its normal", "values": {"electron_barrier_eV": 1.44, "hole_barrier_eV": 0.22, "work_of_separation_J_per_m2": 3.22, "shortest_distance_across_A": 2.41, "interface_dipole_eV": -1.1}, "standard_errors": {"electron_barrier_eV": 0.2, "hole_barrier_eV": 0.2, "interface_dipole_eV": 0.2}, "definitions": {"electron_barrier_eV": "The substrate's conduction edge less the Fermi level.", "hole_barrier_eV": "The Fermi level less the substrate's valence edge.", "work_of_separation_J_per_m2": "The energy to part the interface into two relaxed slabs, with the film still strained.", "shortest_distance_across_A": "The shortest distance between an atom of the substrate and one of the film.", "interface_dipole_eV": "How far joining raises the film's levels against the substrate's, from where a common vacuum level puts them.", "standard_errors": "Rough allowances for tied endings, a field in a slab, charge in r²SCAN's bands or a semimetal's gap on the k-mesh. They aren't statistical, and leave out the method's own error."}, "search": ["the learned potential PET-MAD, with D3's dispersion, relaxed 32 placings of 2 pairs of endings, and has a work of separation of 3.31 J/m² for this one", "ZnSe₂ ends, before relaxing and in one cell of its face, in Se₂, Zn₂ at 0.7 Å, Se₂ at 1.4 Å", "Cr₃Si ends, before relaxing and in one cell of its face, in Cr, Cr₂Si at 1.1 Å, Cr at 2.2 Å"], "other_endings": ["in the same DFT with Cr₃Si ending in Cr₂Si, Cr at 1.1 Å, Cr₂Si at 2.2 Å, which ranks 1.12 J/m² behind: electron barrier 1.62 eV, hole barrier 0.04 eV, dipole −0.49 eV and work of separation 2.12 J/m², with a bare work function of 4.83 eV for Cr₃Si and Cr–Se nearest across (its joined cell's furthest atom, of Se, moved 2.17 Å; less sure, for charge in r²SCAN's own bands, a rearranged joined cell and the start of a reaction or of mixing)"], "bonding": "shortest distance across 2.41 Å (Cr–Se, the film's atom first); contacts within 1.17 times their covalent radii and 0.7 Å of both atoms' shortest: Cr–Se 20.3 per nm² at 2.41–2.48 Å", "structure": {"cell_A": [[6.28, 0.0, 0.0], [0.0, 6.28, 0.0], [0.0, 0.0, 51.2]], "symbols": "Se Se Zn Zn Se Se Se Se Zn Zn Se Se Se Se Zn Zn Se Se Se Se Zn Zn Se Se Se Se Zn Zn Se Se Se Se Zn Zn Se Se Se Se Zn Zn Se Se Se Se Zn Zn Se Se Cr Cr Si Cr Cr Cr Si Cr Cr Cr Si Cr Cr Cr Si Cr Cr Cr Si Cr Cr Cr Si Cr Cr Cr Si Cr Cr Cr Si Cr Cr Cr Si Cr Cr Cr Si Cr Cr Cr Si Cr Cr Cr Si Cr", "substrate_atoms": 48, "positions_from_the_learned_potential_A": [[3.84, 3.96, 6.79], [5.58, 0.82, 6.79], [6.07, 3.19, 7.76], [3.36, 0.04, 7.75], [2.44, 2.52, 8.08], [0.7, 5.67, 8.08], [3.85, 5.58, 10.07], [5.58, 2.44, 10.07], [0.07, 6.25, 10.59], [3.08, 3.11, 10.58], [2.45, 0.69, 11.37], [0.69, 3.83, 11.37], [3.82, 3.82, 13.12], [5.6, 0.68, 13.12], [0.0, 3.14, 13.81], [3.14, 0.0, 13.81], [2.46, 2.46, 14.49], [0.68, 5.6, 14.49], [3.82, 5.6, 16.26], [5.6, 2.46, 16.26], [0.0, 0.0, 16.95], [3.14, 3.14, 16.95], [2.46, 0.68, 17.63], [0.68, 3.82, 17.63], [3.82, 3.82, 19.4], [5.6, 0.68, 19.4], [0.0, 3.14, 20.09], [3.14, 0.0, 20.09], [2.46, 2.46, 20.77], [0.68, 5.6, 20.77], [3.82, 5.6, 22.54], [5.6, 2.46, 22.54], [0.0, 0.0, 23.23], [3.14, 3.14, 23.23], [2.46, 0.68, 23.91], [0.68, 3.82, 23.91], [3.85, 3.85, 25.62], [5.56, 0.71, 25.62], [6.24, 3.14, 26.47], [3.18, 0.0, 26.46], [2.5, 2.5, 27.01], [0.63, 5.64, 27.0], [3.35, 5.81, 28.96], [6.05, 2.66, 28.96], [5.59, 0.34, 28.86], [3.81, 3.48, 28.88], [3.04, 2.47, 31.1], [0.04, 5.64, 31.11], [5.39, 3.3, 44.17], [0.77, 1.65, 44.17], [6.22, 5.62, 44.41], [1.51, 4.05, 43.4], [5.45, 4.85, 42.12], [3.84, 3.25, 42.12], [6.22, 2.48, 42.07], [1.51, 4.05, 41.04], [5.43, 3.27, 39.89], [0.73, 1.69, 39.89], [6.22, 5.62, 39.89], [1.51, 4.05, 38.78], [5.43, 4.83, 37.66], [3.86, 3.26, 37.66], [6.22, 2.48, 37.66], [1.51, 4.05, 36.58], [5.44, 3.25, 35.44], [0.71, 1.7, 35.44], [6.22, 5.62, 35.42], [1.51, 4.05, 34.27], [5.38, 4.78, 33.23], [3.92, 3.32, 33.24], [6.21, 2.48, 33.16], [1.51, 4.04, 32.16], [2.25, 0.16, 44.17], [3.91, 4.79, 44.17], [3.08, 2.48, 44.41], [4.65, 0.91, 43.4], [2.31, 1.71, 42.12], [0.7, 0.11, 42.12], [3.08, 5.62, 42.07], [4.65, 0.91, 41.04], [2.29, 0.13, 39.89], [3.87, 4.83, 39.89], [3.08, 2.48, 39.89], [4.65, 0.91, 38.78], [2.29, 1.69, 37.66], [0.72, 0.12, 37.66], [3.08, 5.62, 37.66], [4.65, 0.91, 36.58], [2.3, 0.11, 35.44], [3.86, 4.84, 35.44], [3.08, 2.48, 35.42], [4.65, 0.91, 34.26], [2.23, 1.63, 33.26], [0.79, 0.19, 33.27], [3.08, 5.62, 33.16], [4.65, 0.9, 32.13]], "relaxed_positions_A": [[3.84, 3.96, 6.79], [5.58, 0.82, 6.79], [6.07, 3.19, 7.76], [3.36, 0.04, 7.75], [2.44, 2.52, 8.08], [0.7, 5.67, 8.08], [3.85, 5.58, 10.07], [5.58, 2.44, 10.07], [0.07, 6.25, 10.59], [3.08, 3.11, 10.58], [2.45, 0.69, 11.37], [0.69, 3.83, 11.37], [3.82, 3.82, 13.12], [5.6, 0.68, 13.12], [0.0, 3.14, 13.81], [3.14, 0.0, 13.81], [2.46, 2.46, 14.49], [0.68, 5.6, 14.49], [3.82, 5.6, 16.26], [5.6, 2.46, 16.26], [0.0, 0.0, 16.95], [3.14, 3.14, 16.95], [2.46, 0.68, 17.63], [0.68, 3.82, 17.63], [3.82, 3.82, 19.4], [5.6, 0.68, 19.4], [0.0, 3.14, 20.09], [3.14, 0.0, 20.09], [2.46, 2.46, 20.77], [0.68, 5.6, 20.77], [3.82, 5.6, 22.54], [5.6, 2.46, 22.54], [0.0, 0.0, 23.23], [3.14, 3.14, 23.23], [2.46, 0.68, 23.91], [0.68, 3.82, 23.91], [3.85, 3.87, 25.64], [5.57, 0.73, 25.63], [6.25, 3.15, 26.45], [3.16, 0.02, 26.45], [2.51, 2.51, 27.02], [0.63, 5.64, 27.02], [3.35, 5.83, 29.0], [6.05, 2.69, 28.99], [5.58, 0.38, 28.84], [3.84, 3.52, 28.85], [3.03, 2.44, 31.11], [0.05, 5.63, 31.13], [5.39, 3.29, 44.22], [0.77, 1.63, 44.22], [6.22, 5.61, 44.46], [1.51, 4.04, 43.45], [5.45, 4.84, 42.17], [3.85, 3.23, 42.17], [6.22, 2.47, 42.12], [1.51, 4.04, 41.09], [5.43, 3.26, 39.94], [0.73, 1.68, 39.94], [6.22, 5.61, 39.94], [1.51, 4.04, 38.83], [5.44, 4.82, 37.71], [3.86, 3.25, 37.71], [6.22, 2.47, 37.71], [1.51, 4.04, 36.61], [5.44, 3.24, 35.47], [0.71, 1.69, 35.48], [6.21, 5.61, 35.45], [1.51, 4.04, 34.29], [5.38, 4.76, 33.24], [3.92, 3.31, 33.25], [6.21, 2.47, 33.18], [1.51, 4.02, 32.16], [2.25, 0.15, 44.22], [3.91, 4.77, 44.22], [3.08, 2.47, 44.46], [4.65, 0.9, 43.45], [2.31, 1.7, 42.17], [0.71, 0.09, 42.17], [3.08, 5.61, 42.12], [4.65, 0.9, 41.09], [2.29, 0.12, 39.94], [3.87, 4.82, 39.94], [3.08, 2.47, 39.94], [4.65, 0.9, 38.83], [2.3, 1.68, 37.71], [0.72, 0.11, 37.71], [3.08, 5.61, 37.71], [4.65, 0.9, 36.6], [2.3, 0.1, 35.48], [3.85, 4.83, 35.47], [3.08, 2.46, 35.44], [4.65, 0.9, 34.28], [2.23, 1.62, 33.27], [0.79, 0.18, 33.29], [3.09, 5.6, 33.18], [4.64, 0.88, 32.12]], "largest_force_eV_per_A": 0.011}, "notes_on_the_results": {"warnings": ["The Fermi level has reached r²SCAN's own valence band, whose carriers hold it back, so the barriers are less sure. The edges are read just behind the relaxed atoms.", "The joined cell has rearranged, moving an atom of Se in ZnSe₂ by 2.1 Å, and another search could end elsewhere.", "The crystals have begun to react or mix, and the values include that. These atoms have lost at least half of their shortest bonds to their own crystal, and are bonded to the other: 2 Se of ZnSe₂ (from Zn to Cr)."]}, "run_times": ["structure search with the learned potential PET-MAD and D3 (96 atoms): 172 s on 16 vCPUs (Intel Xeon).", "r²SCAN+rVV10 potentials and edges of a bulk crystal in our DFT code (12 atoms): 4 s on 16 vCPUs (AMD EPYC).", "HSE06 band edges of a bulk crystal in our DFT code (12 atoms): 35 s on 16 vCPUs (Intel Xeon).", "r²SCAN+rVV10 relaxation of a slab in our DFT code, 5 runs (48 to 96 atoms): 91 to 1,324 s each on 16 vCPUs (AMD EPYC, Intel Xeon).", "r²SCAN+rVV10 single point of a slab in our DFT code, 5 runs (48 to 96 atoms): 51 to 449 s each on 16 vCPUs (AMD EPYC, Intel Xeon)."]}